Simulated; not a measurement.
{"material": "Pnma NdScO₃(001) on Pnma SrHfO₃(001)", "family": "junctions of semiconductors and insulators", "design": {"substrate": "SrHfO3", "film": "NdScO3", "fit": 1}, "method": "One abrupt interface between two stoichiometric slabs in vacuum, at 0 K, with the film strained to the substrate. Indices are on the axes of each space group's standard setting. Each crystal was relaxed beforehand in r²SCAN+rVV10 in VASP. The learned potential PET-MAD ranked its faces and endings, and with D3 chose the arrangement, and but for magnetic metals and some other magnets set the film's thinning and inner displacements and each slab's far face, which DFT holds as they are. r²SCAN+rVV10 in our DFT code (PAW, 480 eV, dipole correction) relaxed up to 6 Å on each side of the interface, and the same atoms of each slab alone, for up to three pairs of endings. The values are those of the pair with the highest work of separation less the cost of its two cuts, which is the potential's less what the bare slabs gain in DFT. Band edges are those of the unstrained bulk crystals in HSE06, plus any spin–orbit shift from r²SCAN in VASP, lined up by the atoms' potentials in each slab's middle, and followed to the interface along any field there.", "check_against_measurements": {"summary": "The valence offsets were compared with published measurements on 103 pairs, whatever face was measured, and the conduction offsets on 40, many of them derived from measured gaps. They were 0.91 and 0.93 eV off (root mean square). Half of the valence offsets were within 0.38 eV, but 19 missed by over 1 eV, and the worst by 3.9 eV. Sorted afterwards, those with a face that is said to be made neutral by a partly filled plane, or with a warning of a field, did no better than predicting no change, and those with a gap of over 6 eV were about 1.2 eV off. The work and the dipole are unchecked. About a fifth of the library was added after this comparison: most of its magnets, ordered alloys and semimetals, every crystal of over 24 atoms, and those with Pr, Nd or a noble gas.", "properties": {"valence offset": {"bar": "missed, with a mean error in a change of 0.92 eV, against a bar of 0.35 and 1.76 for predicting no change", "least_change_taken_as_resolved": "0.95 eV"}, "conduction offset": {"bar": "missed, with a mean error in a change of 0.70 eV, against a bar of 0.35 and 1.42 for predicting no change", "least_change_taken_as_resolved": "0.95 eV"}}}, "warnings": ["The 4f electrons of Nd are held in the core, as for a trivalent atom, by pslibrary's PAW files with an added f projector that was set by agreement with VASP.", "In real NdScO₃, 4f levels can lie inside this gap, which may then be narrower by half an eV or more, and neither code has them.", "Nothing tests how far the two crystals would react in time, or whether this interface could be grown. Other faces, endings or oxygen contents can give very different values."], "substrate": {"formula": "SrHfO3", "space_group": "Pnma", "lattice_lengths_A": [5.779, 8.146, 5.761], "face": "(001)", "cells_in_the_ending": 1, "outer_planes_before_relaxing": "O₂, O at 0.9 Å, Sr₂Hf₂ at 1.3 Å, O at 1.7 Å", "on_the_relaxed_bare_face": "each element's outermost atom lies at a depth of 0.0 Å for O, 0.7 Å for Sr and 1.0 Å for Hf", "hse06_gap_eV": 5.74, "r2scan_rvv10_gap_without_spin_orbit_coupling_eV": 4.77, "spin_orbit_coupling_included": true, "bare_ionisation_energy_eV": 7.17, "bare_electron_affinity_eV": 1.43}, "film": {"formula": "NdScO3", "space_group": "Pnma", "lattice_lengths_A": [5.796, 8.004, 5.571], "face": "(001)", "cells_in_the_ending": 1, "outer_planes_before_relaxing": "O₂, O at 0.5 Å, Nd₂Sc₂ at 1.1 Å, O at 1.7 Å", "on_the_relaxed_bare_face": "each element's outermost atom lies at a depth of 0.0 Å for O, 0.8 Å for Nd and 0.9 Å for Sc", "note": "The lattice lengths are the unstrained crystal's, and the bare levels the strained film's.", "hse06_gap_eV": 6.12, "r2scan_rvv10_gap_without_spin_orbit_coupling_eV": 4.91, "spin_orbit_coupling_included": true, "bare_ionisation_energy_eV": 6.59, "bare_electron_affinity_eV": 0.47}, "fit": "1 cell of NdScO₃(001) on 1 of SrHfO₃(001), with [100] along [100], in 47.1 Å² and 140 atoms; the film is strained by +1.8% and −0.3% in the plane and −0.7% along its normal", "values": {"valence_offset_eV": 0.4, "conduction_offset_eV": 0.78, "work_of_separation_J_per_m2": 3.29, "shortest_distance_across_A": 2.08, "interface_dipole_eV": -0.19, "alignment": "staggered (type II), with the lower conduction edge in SrHfO₃ and the higher valence edge in NdScO₃"}, "standard_errors": {}, "definitions": {"valence_offset_eV": "The film's valence edge less the substrate's.", "conduction_offset_eV": "The film's conduction edge less the substrate's.", "work_of_separation_J_per_m2": "The energy to part the interface into two relaxed slabs, with the film still strained.", "shortest_distance_across_A": "The shortest distance between an atom of the substrate and one of the film.", "interface_dipole_eV": "How far joining raises the film's levels against the substrate's, from where a common vacuum level puts them."}, "search": ["the learned potential PET-MAD, with D3's dispersion, relaxed 32 placings of 2 pairs of endings, and has a work of separation of 3.24 J/m² for this one", "SrHfO₃ ends, before relaxing and in one cell of its face, in O₂, O at 0.9 Å, Sr₂Hf₂ at 1.3 Å, O at 1.7 Å", "NdScO₃ ends, before relaxing and in one cell of its face, in O₂, O at 0.5 Å, Nd₂Sc₂ at 1.1 Å, O at 1.7 Å", "the potential has no spin, and was given La in place of Nd"], "other_endings": ["in the same DFT with SrHfO₃ ending in O, O at 0.4 Å, O at 1.2 Å, Sr₂Hf₂ at 1.6 Å (the cut goes through a plane of O₂, and leaves it partly filled, with O), which ranks 0.26 J/m² behind: valence offset +0.60 eV, conduction offset +0.98 eV, dipole −0.24 eV and work of separation 3.15 J/m², with a bare ionisation energy of 7.43 eV for SrHfO₃ and O–Hf nearest across (its joined cell's furthest atom, of O, moved 2.84 Å; less sure, for a rearranged joined cell)"], "bonding": "shortest distance across 2.08 Å (O–Hf, the film's atom first); contacts within 1.17 times their covalent radii and 0.7 Å of both atoms' shortest: O–Hf 4.2 per nm² at 2.08 Å, Sc–O 4.2 per nm² at 2.08 Å, O–Sr 2.1 per nm² at 2.43 Å, Nd–O 6.4 per nm² at 2.43–2.61 Å", "structure": {"cell_A": [[5.779, 0.0, 0.0], [0.0, 8.146, 0.0], [0.0, 0.0, 51.84]], "symbols": "O O O Sr Hf Hf Sr O O O O O O Sr Hf Hf Sr O O O O O O Sr Hf Hf Sr O O O O O O Sr Hf Hf Sr O O O O O O Sr Hf Hf Sr O O O O O O Sr Hf Hf Sr O O O O O O Sr Hf Hf Sr O O O O O O Nd Sc Sc Nd O O O O O O Nd Sc Sc Nd O O O O O O Nd Sc Sc Nd O O O O O O Nd Sc Sc Nd O O O O O O Nd Sc Sc Nd O O O O O O Nd Sc Sc Nd O O O O O O Nd Sc Sc Nd O O O", "substrate_atoms": 70, "positions_from_the_learned_potential_A": [[1.9, 4.03, 6.6], [1.9, 0.05, 6.6], [5.58, 6.11, 7.13], [3.04, 2.04, 7.46], [0.24, 8.1, 7.56], [0.23, 4.12, 7.56], [3.02, 6.11, 7.3], [5.6, 2.04, 7.55], [4.12, 4.26, 8.72], [4.12, 7.96, 8.72], [1.13, 4.31, 9.29], [1.13, 7.91, 9.29], [2.74, 2.04, 9.99], [5.61, 6.11, 10.41], [2.92, 0.01, 10.36], [2.92, 4.07, 10.36], [0.15, 2.04, 10.42], [2.98, 6.11, 10.75], [4.52, 3.78, 11.65], [4.52, 0.29, 11.65], [1.63, 3.78, 12.01], [1.63, 0.29, 12.01], [0.08, 6.11, 12.88], [3.03, 2.04, 13.24], [0.0, 0.0, 13.27], [0.0, 4.07, 13.27], [2.75, 6.11, 13.3], [5.7, 2.04, 13.66], [4.15, 4.36, 14.53], [4.15, 7.85, 14.53], [1.26, 4.36, 14.89], [1.26, 7.85, 14.89], [2.81, 2.04, 15.76], [5.64, 6.11, 16.12], [2.89, 0.0, 16.15], [2.89, 4.07, 16.15], [0.14, 2.04, 16.18], [2.97, 6.11, 16.55], [4.52, 3.78, 17.41], [4.52, 0.29, 17.41], [1.63, 3.78, 17.77], [1.63, 0.29, 17.77], [0.08, 6.11, 18.64], [3.03, 2.04, 19.0], [0.0, 0.0, 19.03], [0.0, 4.07, 19.03], [2.75, 6.11, 19.06], [5.7, 2.04, 19.43], [4.15, 4.36, 20.29], [4.15, 7.85, 20.29], [1.26, 4.37, 20.66], [1.26, 7.85, 20.66], [2.78, 2.04, 21.5], [5.62, 6.11, 21.86], [2.89, 0.0, 21.92], [2.89, 4.07, 21.92], [0.16, 2.04, 21.92], [3.0, 6.11, 22.32], [4.53, 3.74, 23.15], [4.53, 0.33, 23.15], [1.65, 3.77, 23.56], [1.65, 0.31, 23.56], [0.11, 6.11, 24.34], [3.05, 2.04, 24.77], [5.77, 8.13, 24.78], [5.77, 4.08, 24.78], [2.7, 6.11, 24.83], [5.7, 2.04, 25.27], [4.15, 4.45, 25.99], [4.15, 7.77, 26.0], [4.91, 0.14, 45.24], [4.91, 3.93, 45.24], [3.08, 6.11, 44.73], [0.15, 2.04, 44.41], [3.09, 4.11, 44.33], [3.1, 8.11, 44.33], [5.63, 6.11, 44.5], [2.65, 2.04, 44.15], [1.22, 7.73, 43.26], [1.22, 4.48, 43.26], [4.02, 7.85, 42.59], [4.02, 4.37, 42.6], [5.58, 2.04, 42.09], [2.62, 6.11, 41.68], [0.04, 4.08, 41.56], [0.04, 8.14, 41.56], [3.15, 2.04, 41.55], [0.22, 6.11, 41.04], [1.77, 0.44, 40.47], [1.77, 3.63, 40.47], [4.68, 0.36, 39.82], [4.68, 3.7, 39.82], [3.12, 6.11, 39.32], [0.32, 2.04, 38.84], [2.9, 4.07, 38.77], [2.9, 8.15, 38.77], [5.47, 6.11, 38.71], [2.67, 2.03, 38.22], [1.11, 7.78, 37.72], [1.11, 4.44, 37.73], [4.0, 7.78, 37.05], [4.0, 4.44, 37.05], [5.56, 2.03, 36.56], [2.58, 6.11, 36.07], [0.01, 4.07, 36.01], [0.01, 8.14, 36.0], [3.21, 2.03, 35.94], [0.24, 6.11, 35.45], [1.79, 0.37, 34.96], [1.79, 3.7, 34.96], [4.68, 0.36, 34.28], [4.68, 3.7, 34.29], [3.12, 6.11, 33.79], [0.32, 2.04, 33.3], [2.9, 4.07, 33.24], [2.9, 8.15, 33.24], [5.47, 6.11, 33.17], [2.67, 2.03, 32.69], [1.11, 7.78, 32.19], [1.11, 4.44, 32.19], [4.01, 7.72, 31.53], [4.01, 4.49, 31.52], [5.57, 2.04, 30.97], [2.62, 6.11, 30.47], [5.77, 4.07, 30.46], [5.77, 0.0, 30.46], [3.14, 2.04, 30.35], [0.19, 6.11, 29.93], [1.71, 0.39, 29.31], [1.71, 3.68, 29.31], [4.61, 0.41, 28.77], [4.61, 3.66, 28.77], [3.1, 6.11, 28.14], [0.27, 2.04, 27.72], [2.9, 4.05, 27.61], [2.9, 0.02, 27.61], [5.53, 6.11, 27.59], [2.67, 2.04, 27.19], [1.16, 7.78, 26.46], [1.17, 4.43, 26.46]], "relaxed_positions_A": [[1.9, 4.03, 6.6], [1.9, 0.05, 6.6], [5.58, 6.11, 7.13], [3.04, 2.04, 7.46], [0.24, 8.1, 7.56], [0.23, 4.12, 7.56], [3.02, 6.11, 7.3], [5.6, 2.04, 7.55], [4.12, 4.26, 8.72], [4.12, 7.96, 8.72], [1.13, 4.31, 9.29], [1.13, 7.91, 9.29], [2.74, 2.04, 9.99], [5.61, 6.11, 10.41], [2.92, 0.01, 10.36], [2.92, 4.07, 10.36], [0.15, 2.04, 10.42], [2.98, 6.11, 10.75], [4.52, 3.78, 11.65], [4.52, 0.29, 11.65], [1.63, 3.78, 12.01], [1.63, 0.29, 12.01], [0.08, 6.11, 12.88], [3.03, 2.04, 13.24], [0.0, 0.0, 13.27], [0.0, 4.07, 13.27], [2.75, 6.11, 13.3], [5.7, 2.04, 13.66], [4.15, 4.36, 14.53], [4.15, 7.85, 14.53], [1.26, 4.36, 14.89], [1.26, 7.85, 14.89], [2.81, 2.04, 15.76], [5.64, 6.11, 16.12], [2.89, 0.0, 16.15], [2.89, 4.07, 16.15], [0.14, 2.04, 16.18], [2.97, 6.11, 16.55], [4.52, 3.78, 17.41], [4.52, 0.29, 17.41], [1.63, 3.78, 17.77], [1.63, 0.29, 17.77], [0.08, 6.11, 18.64], [3.03, 2.04, 19.0], [0.0, 0.0, 19.03], [0.0, 4.07, 19.03], [2.75, 6.11, 19.06], [5.7, 2.04, 19.43], [4.15, 4.36, 20.29], [4.15, 7.85, 20.29], [1.26, 4.37, 20.66], [1.26, 7.85, 20.66], [2.79, 2.04, 21.5], [5.62, 6.11, 21.86], [2.89, 0.0, 21.92], [2.89, 4.07, 21.92], [0.16, 2.04, 21.93], [2.99, 6.11, 22.31], [4.53, 3.73, 23.16], [4.53, 0.34, 23.16], [1.63, 3.76, 23.55], [1.63, 0.31, 23.55], [0.11, 6.11, 24.34], [3.06, 2.04, 24.74], [5.76, 8.13, 24.8], [5.76, 4.09, 24.79], [2.68, 6.11, 24.82], [5.69, 2.04, 25.32], [4.14, 4.49, 25.99], [4.14, 7.73, 25.99], [4.92, 0.15, 45.14], [4.92, 3.93, 45.14], [3.09, 6.11, 44.63], [0.16, 2.04, 44.31], [3.11, 4.12, 44.23], [3.11, 8.11, 44.23], [5.64, 6.11, 44.39], [2.66, 2.04, 44.05], [1.24, 7.73, 43.16], [1.23, 4.48, 43.16], [4.03, 7.85, 42.49], [4.03, 4.37, 42.49], [5.59, 2.04, 41.99], [2.63, 6.11, 41.58], [0.05, 4.08, 41.46], [0.05, 8.14, 41.46], [3.16, 2.04, 41.45], [0.23, 6.11, 40.94], [1.78, 0.44, 40.37], [1.78, 3.63, 40.37], [4.69, 0.36, 39.72], [4.69, 3.7, 39.72], [3.14, 6.11, 39.22], [0.33, 2.04, 38.74], [2.91, 4.07, 38.67], [2.91, 8.15, 38.67], [5.48, 6.11, 38.61], [2.68, 2.04, 38.12], [1.13, 7.78, 37.62], [1.12, 4.44, 37.63], [4.01, 7.78, 36.95], [4.01, 4.44, 36.95], [5.57, 2.04, 36.46], [2.6, 6.11, 35.97], [0.02, 4.07, 35.91], [0.02, 8.15, 35.9], [3.22, 2.04, 35.84], [0.25, 6.11, 35.35], [1.8, 0.37, 34.86], [1.8, 3.7, 34.85], [4.69, 0.36, 34.18], [4.69, 3.7, 34.19], [3.14, 6.11, 33.69], [0.33, 2.04, 33.2], [2.91, 4.07, 33.14], [2.91, 8.15, 33.14], [5.48, 6.11, 33.07], [2.68, 2.04, 32.59], [1.13, 7.78, 32.09], [1.12, 4.44, 32.09], [4.02, 7.68, 31.44], [4.02, 4.54, 31.44], [5.54, 2.04, 30.95], [2.58, 6.11, 30.45], [5.77, 4.07, 30.39], [5.77, 0.0, 30.39], [3.2, 2.04, 30.27], [0.23, 6.11, 29.82], [1.73, 0.45, 29.28], [1.73, 3.63, 29.28], [4.63, 0.46, 28.71], [4.63, 3.61, 28.71], [3.13, 6.11, 28.18], [0.34, 2.04, 27.72], [2.91, 4.05, 27.61], [2.91, 0.02, 27.61], [5.48, 6.11, 27.54], [2.67, 2.04, 27.14], [1.14, 7.76, 26.48], [1.14, 4.46, 26.48]], "largest_force_eV_per_A": 0.03}, "run_times": ["structure search with the learned potential PET-MAD and D3 (140 atoms): 402 s on 16 vCPUs (AMD EPYC).", "r²SCAN+rVV10 potentials and edges of a bulk crystal in our DFT code, 2 runs (20 atoms): 8 to 13 s each on 16 vCPUs (AMD EPYC).", "HSE06 band edges of a bulk crystal in our DFT code (20 atoms): 32 s on 60 vCPUs (AMD EPYC).", "HSE06 band edges of a bulk crystal in our DFT code (20 atoms): 75 s on 60 vCPUs (AMD EPYC).", "r²SCAN+rVV10 relaxation of a slab in our DFT code, 5 runs (70 to 140 atoms): 128 to 1,300 s each on 16 vCPUs (Intel Xeon).", "r²SCAN+rVV10 single point of a slab in our DFT code, 5 runs (70 to 140 atoms): 84 to 414 s each on 16 vCPUs (Intel Xeon)."]}